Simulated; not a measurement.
{"material": "R-3m CdCN₂(01-12) on P6₃/m LaBr₃(10-11)", "family": "junctions of semiconductors and insulators", "design": {"substrate": "LaBr3", "film": "CdCN2", "fit": 1}, "method": "One abrupt interface between two stoichiometric slabs in vacuum, at 0 K, with the film strained to the substrate. Indices are on the axes of each space group's standard setting. Each crystal was relaxed beforehand in r²SCAN+rVV10 in VASP. The learned potential PET-MAD ranked its faces and endings, and with D3 chose the arrangement, and but for magnetic metals and some other magnets set the film's thinning and inner displacements and each slab's far face, which DFT holds as they are. r²SCAN+rVV10 in our DFT code (PAW, 480 eV, dipole correction) relaxed up to 6 Å on each side of the interface, and the same atoms of each slab alone, for up to three pairs of endings. The values are those of the pair with the highest work of separation less the cost of its two cuts, which is the potential's less what the bare slabs gain in DFT. Band edges are those of the unstrained bulk crystals in HSE06, plus any spin–orbit shift from r²SCAN in VASP, lined up by the atoms' potentials in each slab's middle, and followed to the interface along any field there.", "check_against_measurements": {"summary": "The valence offsets were compared with published measurements on 103 pairs, whatever face was measured, and the conduction offsets on 40, many of them derived from measured gaps. They were 0.91 and 0.93 eV off (root mean square). Half of the valence offsets were within 0.38 eV, but 19 missed by over 1 eV, and the worst by 3.9 eV. Sorted afterwards, those with a face that is said to be made neutral by a partly filled plane, or with a warning of a field, did no better than predicting no change, and those with a gap of over 6 eV were about 1.2 eV off. The work and the dipole are unchecked. About a fifth of the library was added after this comparison: most of its magnets, ordered alloys and semimetals, every crystal of over 24 atoms, and those with Pr, Nd or a noble gas.", "properties": {"valence offset": {"bar": "missed, with a mean error in a change of 0.92 eV, against a bar of 0.35 and 1.76 for predicting no change", "least_change_taken_as_resolved": "0.95 eV"}, "conduction offset": {"bar": "missed, with a mean error in a change of 0.70 eV, against a bar of 0.35 and 1.42 for predicting no change", "least_change_taken_as_resolved": "0.95 eV"}}}, "known_limit": "Our DFT code often warns that a k-mesh, which is shifted off Γ, lacks the crystal's symmetry. For 107 bulk crystals with that warning, the HSE06 gaps were within 0.1 eV of VASP's. Its effect on the slabs is untested.", "warnings": ["Nothing tests how far the two crystals would react in time, or whether this interface could be grown. Other faces, endings or oxygen contents can give very different values."], "caution": "Some of these results are doubtful; see the notes after them.", "substrate": {"formula": "LaBr3", "space_group": "P6_3/m", "lattice_lengths_A": [7.973, 7.973, 4.515], "face": "(10-11)", "cells_in_the_ending": 1, "outer_planes_before_relaxing": "Br, Br at 0.4 Å, LaBr at 1.3 Å, LaBr at 2.1 Å", "on_the_relaxed_bare_face": "each element's outermost atom lies at a depth of 0.0 Å for Br and 1.5 Å for La", "hse06_gap_eV": 4.4, "r2scan_rvv10_gap_without_spin_orbit_coupling_eV": 3.61, "spin_orbit_coupling_included": true, "bare_ionisation_energy_eV": 7.69, "bare_electron_affinity_eV": 3.29}, "film": {"formula": "CdCN2", "space_group": "R-3m", "lattice_lengths_A": [3.533, 3.533, 14.586], "face": "(01-12)", "cells_in_the_ending": 1, "outer_planes_before_relaxing": "N, CdC at 0.5 Å, N at 1.0 Å, N at 2.8 Å", "on_the_relaxed_bare_face": "each element's outermost atom lies at a depth of 0.0 Å for N, 0.3 Å for C and 0.4 Å for Cd", "note": "The lattice lengths are the unstrained crystal's, and the bare levels the strained film's.", "hse06_gap_eV": 3.6, "r2scan_rvv10_gap_without_spin_orbit_coupling_eV": 2.73, "spin_orbit_coupling_included": true, "bare_ionisation_energy_eV": 5.7, "bare_electron_affinity_eV": 2.1}, "fit": "7 cells of CdCN₂(01-12) on 2 of LaBr₃(10-11), with [4-3-11] along [11-2-3], in 131.6 Å² and 276 atoms; the film is strained by +3.9% and −2.9% in the plane and −0.2% along its normal", "values": {"valence_offset_eV": 1.18, "conduction_offset_eV": 0.37, "work_of_separation_J_per_m2": 0.35, "shortest_distance_across_A": 2.42, "interface_dipole_eV": -0.82, "alignment": "staggered (type II), with the lower conduction edge in LaBr₃ and the higher valence edge in CdCN₂"}, "standard_errors": {}, "definitions": {"valence_offset_eV": "The film's valence edge less the substrate's.", "conduction_offset_eV": "The film's conduction edge less the substrate's.", "work_of_separation_J_per_m2": "The energy to part the interface into two relaxed slabs, with the film still strained.", "shortest_distance_across_A": "The shortest distance between an atom of the substrate and one of the film.", "interface_dipole_eV": "How far joining raises the film's levels against the substrate's, from where a common vacuum level puts them."}, "search": ["the learned potential PET-MAD, with D3's dispersion, relaxed 32 placings, and has a work of separation of 0.34 J/m² for this one", "LaBr₃ ends, before relaxing and in one cell of its face, in Br, Br at 0.4 Å, LaBr at 1.3 Å, LaBr at 2.1 Å", "CdCN₂ ends, before relaxing and in one cell of its face, in N, CdC at 0.5 Å, N at 1.0 Å, N at 2.8 Å"], "other_endings": [], "bonding": "shortest distance across 2.42 Å (N–La, the film's atom first); contacts within 1.17 times their covalent radii and 0.7 Å of both atoms' shortest: N–La 1.5 per nm² at 2.42–2.61 Å, Cd–Br 3.8 per nm² at 2.77–3.06 Å", "structure": {"cell_A": [[-3.987, 8.25, 0.0], [-11.96, -8.25, 0.0], [0.0, 0.0, 51.2]], "symbols": "Br Br Br La La Br Br Br Br Br Br La La Br Br Br Br Br Br La La Br Br Br Br Br Br La La Br Br Br Br Br Br La La Br Br Br Br Br Br La La Br Br Br Br Br Br La La Br Br Br Br Br Br La La Br Br Br Br Br Br La La Br Br Br Br Br Br La La Br Br Br N Cd C N N Cd C N N Cd C N N Cd C N N Cd C N N Cd C N N Cd C N N Cd C N N Cd C N N Cd C N N Cd C N N Cd C N N Cd C N N Cd C N N Cd C N N Cd C N N Cd C N N Cd C N N Cd C N N Cd C N N Cd C N N Cd C N N Cd C N N Cd C N N Cd C N N Cd C N N Cd C N N Cd C N N Cd C N N Cd C N N Cd C N N Cd C N N Cd C N N Cd C N N Cd C N N Cd C N N Cd C N N Cd C N N Cd C N N Cd C N N Cd C N N Cd C N N Cd C N N Cd C N N Cd C N N Cd C N N Cd C N N Cd C N N Cd C N", "substrate_atoms": 80, "positions_from_the_learned_potential_A": [[-5.82, 4.46, 6.66], [-7.48, 0.73, 6.78], [-13.12, -2.57, 7.34], [-3.96, 6.22, 8.18], [-11.93, -5.15, 8.63], [-3.11, 3.25, 8.88], [-1.29, 0.31, 9.68], [-10.11, -3.14, 10.13], [-5.91, 1.53, 10.36], [-14.63, -1.96, 10.9], [-12.8, -4.92, 11.62], [-3.99, 3.62, 11.83], [-11.96, -7.78, 12.45], [-3.14, 0.77, 12.64], [-9.23, -2.19, 13.4], [-6.09, 2.6, 13.84], [-13.84, -0.96, 14.21], [-2.73, 3.83, 14.64], [-0.85, 0.86, 15.4], [-3.99, 1.16, 15.6], [-3.99, 6.25, 16.23], [-11.11, -1.7, 16.42], [-5.25, 3.59, 17.18], [-6.09, 0.13, 17.62], [-13.84, -3.44, 17.99], [-2.73, 1.36, 18.42], [-8.82, -1.61, 19.18], [-11.96, -1.31, 19.38], [-4.02, 3.75, 20.01], [-11.07, -4.21, 20.08], [-5.19, 1.06, 21.04], [-14.04, -2.38, 21.46], [-1.85, 2.27, 21.65], [-10.68, -1.12, 22.05], [-4.87, 4.1, 22.99], [-11.88, -3.95, 22.92], [-3.7, 1.18, 23.88], [-6.59, 1.57, 24.55], [-11.91, -1.6, 25.0], [-2.0, 3.71, 24.89], [-9.81, -3.79, 6.66], [-11.46, -7.52, 6.78], [-5.15, -2.57, 7.34], [-7.95, -2.03, 8.18], [-7.95, 3.1, 8.63], [-11.09, 3.25, 8.88], [-9.27, 0.31, 9.68], [-6.13, 5.11, 10.13], [-9.89, -6.72, 10.36], [-6.66, -1.96, 10.9], [-8.82, 3.33, 11.62], [-7.97, -4.63, 11.83], [-7.97, 0.47, 12.45], [-11.11, 0.77, 12.64], [-5.25, 6.06, 13.4], [-10.08, -5.65, 13.84], [-5.86, -0.96, 14.21], [-6.71, -4.42, 14.64], [-8.82, 0.86, 15.4], [-11.96, 1.16, 15.6], [-7.97, -2.0, 16.23], [-3.14, -1.7, 16.42], [-9.23, -4.66, 17.18], [-14.07, 0.13, 17.62], [-5.86, -3.44, 17.99], [-10.7, 1.36, 18.42], [-4.83, 6.64, 19.18], [-3.99, -1.31, 19.38], [-7.92, -4.48, 19.99], [-7.12, 4.06, 20.23], [-13.26, 1.14, 20.94], [-6.06, -2.44, 21.38], [-9.88, 2.28, 21.74], [-2.74, -1.27, 22.38], [-8.86, -4.14, 23.12], [-8.02, 4.2, 23.2], [-12.3, 1.17, 23.86], [-11.28, -6.82, 24.05], [-5.35, -1.92, 24.79], [-9.98, 2.59, 25.07], [-3.05, -0.44, 44.54], [-4.12, 1.59, 44.14], [-1.92, -0.74, 44.23], [-5.89, 0.12, 43.89], [-4.55, -1.95, 41.8], [-5.73, 0.07, 41.46], [-2.88, 1.25, 41.39], [-1.78, 0.9, 40.98], [-5.4, 0.04, 39.13], [-1.48, 0.85, 38.63], [-4.33, -0.33, 38.63], [-3.28, -0.71, 38.14], [-5.69, 5.61, 36.32], [-2.92, -0.65, 35.82], [-5.2, 1.7, 35.82], [-4.14, 1.33, 35.32], [-2.57, -0.61, 33.5], [-3.78, 1.38, 33.0], [-1.51, -0.98, 33.01], [-5.58, -0.18, 32.51], [-4.04, -2.18, 30.68], [-5.22, -0.17, 30.11], [-2.38, 0.95, 30.21], [-1.3, 0.6, 29.74], [-4.89, -0.15, 27.73], [-1.11, 0.77, 27.31], [-3.99, 0.08, 26.94], [-3.11, 0.36, 26.11], [-2.48, 3.1, 44.54], [-3.55, 5.13, 44.14], [-13.31, -5.46, 44.23], [-5.32, 3.66, 43.89], [-3.98, 1.59, 41.8], [-5.16, 3.6, 41.46], [-2.31, 4.78, 41.39], [-13.17, -3.81, 40.98], [-4.83, 3.57, 39.13], [-12.87, -3.87, 38.63], [-3.76, 3.2, 38.63], [-2.71, 2.83, 38.14], [-1.14, 0.89, 36.32], [-2.35, 2.88, 35.82], [-4.63, 5.24, 35.82], [-3.57, 4.86, 35.32], [-2.0, 2.92, 33.5], [-3.21, 4.91, 33.0], [-12.9, -5.7, 33.01], [-5.01, 3.36, 32.51], [-3.46, 1.31, 30.66], [-4.71, 3.33, 30.21], [-13.79, -3.74, 30.3], [-12.66, -4.07, 29.97], [-4.56, 3.21, 27.75], [-12.61, -3.92, 27.54], [-3.34, 2.97, 27.72], [-2.16, 2.74, 27.77], [-7.61, 4.28, 44.54], [-4.69, -1.94, 44.14], [-6.47, 3.97, 44.23], [-6.46, -3.41, 43.89], [-9.11, 2.76, 41.8], [-6.3, -3.47, 41.46], [-3.45, -2.29, 41.39], [-6.33, 5.62, 40.98], [-5.97, -3.5, 39.13], [-6.04, 5.56, 38.63], [-8.89, 4.38, 38.63], [-7.83, 4.01, 38.14], [-6.26, 2.07, 36.32], [-7.47, 4.06, 35.82], [-5.77, -1.84, 35.82], [-4.71, -2.21, 35.32], [-7.13, 4.1, 33.5], [-4.35, -2.16, 33.0], [-6.07, 3.73, 33.01], [-6.15, -3.71, 32.51], [-8.61, 2.51, 30.69], [-5.83, -3.71, 30.19], [-6.95, 5.72, 30.21], [-5.87, 5.38, 29.75], [-5.53, -3.72, 27.89], [-5.59, 5.21, 27.43], [-8.42, 4.31, 27.38], [-7.34, 4.04, 26.86], [-8.75, -2.79, 44.54], [-9.82, -0.76, 44.14], [-7.61, -3.1, 44.23], [-11.58, -2.24, 43.89], [-10.25, -4.31, 41.8], [-11.43, -2.29, 41.46], [-8.58, -1.11, 41.39], [-7.47, -1.45, 40.98], [-11.09, -2.32, 39.13], [-7.18, -1.51, 38.63], [-10.03, -2.69, 38.63], [-8.97, -3.06, 38.14], [-7.4, -5.0, 36.32], [-8.61, -3.01, 35.82], [-10.89, -0.66, 35.82], [-9.84, -1.03, 35.32], [-8.27, -2.97, 33.5], [-9.48, -0.98, 33.0], [-7.2, -3.34, 33.01], [-11.27, -2.53, 32.51], [-9.75, -4.62, 30.67], [-10.9, -2.56, 30.21], [-8.04, -1.36, 30.22], [-6.95, -1.67, 29.76], [-10.77, -2.68, 27.89], [-6.74, -1.73, 27.32], [-9.62, -2.99, 27.49], [-8.5, -3.26, 27.14], [-8.18, 0.74, 44.54], [-9.25, 2.77, 44.14], [-7.04, 0.44, 44.23], [-11.01, 1.3, 43.89], [-9.68, -0.77, 41.8], [-10.86, 1.24, 41.46], [-8.01, 2.42, 41.39], [-6.9, 2.08, 40.98], [-10.52, 1.22, 39.13], [-6.61, 2.03, 38.63], [-9.46, 0.85, 38.63], [-8.4, 0.47, 38.14], [-6.83, -1.46, 36.32], [-8.04, 0.52, 35.82], [-10.33, 2.88, 35.82], [-9.27, 2.5, 35.32], [-7.7, 0.57, 33.5], [-8.91, 2.56, 33.0], [-6.64, 0.2, 33.01], [-10.7, 1.0, 32.51], [-9.14, -1.05, 30.67], [-10.36, 0.98, 30.22], [-7.53, 2.18, 30.23], [-6.44, 1.85, 29.76], [-10.23, 0.85, 27.91], [-6.41, 1.87, 27.36], [-9.08, 0.51, 27.58], [-7.94, 0.21, 27.29], [-9.32, -6.33, 44.54], [-10.39, -4.3, 44.14], [-12.17, 1.61, 44.23], [-12.15, -5.77, 43.89], [-14.8, 0.41, 41.8], [-12.0, -5.83, 41.46], [-9.14, -4.65, 41.39], [-8.04, -4.99, 40.98], [-11.66, -5.85, 39.13], [-7.75, -5.04, 38.63], [-10.6, -6.22, 38.63], [-13.53, 1.65, 38.14], [-11.96, -0.29, 36.32], [-13.17, 1.7, 35.82], [-11.46, -4.19, 35.82], [-10.41, -4.57, 35.32], [-12.82, 1.75, 33.5], [-10.05, -4.52, 33.0], [-11.76, 1.38, 33.01], [-11.84, -6.07, 32.51], [-14.37, 0.11, 30.65], [-11.51, -6.11, 30.12], [-8.66, -4.93, 30.21], [-11.56, 2.99, 29.75], [-11.09, -6.27, 27.65], [-11.34, 3.0, 27.43], [-10.04, -6.52, 27.08], [-12.94, 1.48, 26.52], [-13.87, -1.61, 44.54], [-14.94, 0.41, 44.14], [-12.74, -1.92, 44.23], [-4.75, 7.19, 43.89], [-3.41, 5.12, 41.8], [-4.59, 7.14, 41.46], [-13.7, 0.07, 41.39], [-12.6, -0.27, 40.98], [-4.26, 7.11, 39.13], [-12.3, -0.33, 38.63], [-15.15, -1.51, 38.63], [-14.1, -1.89, 38.14], [-12.53, -3.82, 36.32], [-13.74, -1.83, 35.82], [-12.03, -7.73, 35.82], [-14.96, 0.15, 35.32], [-13.39, -1.79, 33.5], [-14.6, 0.2, 33.0], [-12.33, -2.16, 33.01], [-4.44, 6.89, 32.51], [-2.97, 4.85, 30.64], [-4.15, 6.87, 30.2], [-13.25, -0.21, 30.27], [-12.13, -0.53, 29.9], [-4.26, 6.91, 27.43], [-11.99, -0.55, 27.55], [-15.0, -1.64, 27.47], [-13.84, -1.93, 27.58]], "relaxed_positions_A": [[-5.82, 4.46, 6.66], [-7.48, 0.73, 6.78], [-13.12, -2.57, 7.34], [-3.96, 6.22, 8.18], [-11.93, -5.15, 8.63], [-3.11, 3.25, 8.88], [-1.29, 0.31, 9.68], [-10.11, -3.14, 10.13], [-5.91, 1.53, 10.36], [-14.63, -1.96, 10.9], [-12.8, -4.92, 11.62], [-3.99, 3.62, 11.83], [-11.96, -7.78, 12.45], [-3.14, 0.77, 12.64], [-9.23, -2.19, 13.4], [-6.09, 2.6, 13.84], [-13.84, -0.96, 14.21], [-2.73, 3.83, 14.64], [-0.85, 0.86, 15.4], [-3.99, 1.16, 15.6], [-3.99, 6.25, 16.23], [-11.11, -1.7, 16.42], [-5.25, 3.59, 17.18], [-6.09, 0.13, 17.62], [-13.84, -3.44, 17.99], [-2.73, 1.36, 18.42], [-8.82, -1.61, 19.18], [-11.96, -1.31, 19.38], [-4.02, 3.76, 20.03], [-11.08, -4.21, 20.07], [-5.21, 1.07, 21.03], [-14.06, -2.36, 21.47], [-1.84, 2.28, 21.64], [-10.67, -1.1, 22.04], [-4.89, 4.13, 23.0], [-11.88, -3.91, 22.93], [-3.71, 1.23, 23.88], [-6.6, 1.56, 24.5], [-11.94, -1.56, 24.98], [-2.03, 3.78, 24.88], [-9.81, -3.79, 6.66], [-11.46, -7.52, 6.78], [-5.15, -2.57, 7.34], [-7.95, -2.03, 8.18], [-7.95, 3.1, 8.63], [-11.09, 3.25, 8.88], [-9.27, 0.31, 9.68], [-6.13, 5.11, 10.13], [-9.89, -6.72, 10.36], [-6.66, -1.96, 10.9], [-8.82, 3.33, 11.62], [-7.97, -4.63, 11.83], [-7.97, 0.47, 12.45], [-11.11, 0.77, 12.64], [-5.25, 6.06, 13.4], [-10.08, -5.65, 13.84], [-5.86, -0.96, 14.21], [-6.71, -4.42, 14.64], [-8.82, 0.86, 15.4], [-11.96, 1.16, 15.6], [-7.97, -2.0, 16.23], [-3.14, -1.7, 16.42], [-9.23, -4.66, 17.18], [-14.07, 0.13, 17.62], [-5.86, -3.44, 17.99], [-10.7, 1.36, 18.42], [-4.83, 6.64, 19.18], [-3.99, -1.31, 19.38], [-7.93, -4.47, 20.02], [-7.12, 4.06, 20.21], [-13.27, 1.15, 20.97], [-6.07, -2.41, 21.38], [-9.85, 2.3, 21.72], [-2.73, -1.23, 22.38], [-8.85, -4.09, 23.15], [-8.02, 4.22, 23.21], [-12.34, 1.23, 23.93], [-11.31, -6.77, 24.06], [-5.4, -1.94, 24.78], [-9.95, 2.58, 25.06], [-3.05, -0.44, 44.52], [-4.13, 1.59, 44.13], [-1.92, -0.74, 44.21], [-5.89, 0.12, 43.87], [-4.55, -1.95, 41.78], [-5.73, 0.06, 41.45], [-2.88, 1.24, 41.37], [-1.78, 0.9, 40.96], [-5.4, 0.04, 39.11], [-1.48, 0.85, 38.62], [-4.34, -0.33, 38.62], [-3.28, -0.71, 38.12], [-5.69, 5.6, 36.3], [-2.92, -0.66, 35.8], [-5.2, 1.7, 35.8], [-4.14, 1.32, 35.3], [-2.57, -0.61, 33.49], [-3.78, 1.38, 32.99], [-1.51, -0.98, 32.99], [-5.58, -0.18, 32.49], [-4.03, -2.17, 30.66], [-5.21, -0.16, 30.11], [-2.38, 0.95, 30.18], [-1.3, 0.59, 29.7], [-4.9, -0.14, 27.71], [-1.1, 0.77, 27.3], [-4.0, 0.09, 26.9], [-3.13, 0.37, 26.06], [-2.48, 3.1, 44.52], [-3.56, 5.13, 44.13], [-13.31, -5.46, 44.21], [-5.32, 3.65, 43.87], [-3.98, 1.58, 41.78], [-5.16, 3.6, 41.45], [-2.31, 4.78, 41.37], [-13.17, -3.81, 40.96], [-4.83, 3.57, 39.11], [-12.87, -3.87, 38.62], [-3.77, 3.2, 38.62], [-2.71, 2.83, 38.12], [-1.14, 0.89, 36.3], [-2.35, 2.88, 35.8], [-4.63, 5.23, 35.8], [-3.57, 4.86, 35.3], [-2.0, 2.92, 33.49], [-3.21, 4.91, 32.99], [-12.9, -5.7, 32.99], [-5.01, 3.36, 32.49], [-3.46, 1.32, 30.64], [-4.7, 3.33, 30.19], [-13.79, -3.73, 30.28], [-12.66, -4.06, 29.94], [-4.54, 3.22, 27.73], [-12.61, -3.91, 27.55], [-3.32, 2.97, 27.71], [-2.14, 2.72, 27.75], [-7.61, 4.28, 44.52], [-4.69, -1.95, 44.13], [-6.47, 3.97, 44.21], [-6.46, -3.42, 43.87], [-9.11, 2.76, 41.78], [-6.3, -3.47, 41.45], [-3.45, -2.29, 41.37], [-6.33, 5.62, 40.96], [-5.97, -3.5, 39.11], [-6.04, 5.56, 38.62], [-8.89, 4.38, 38.62], [-7.83, 4.01, 38.12], [-6.26, 2.07, 36.3], [-7.47, 4.06, 35.8], [-5.77, -1.84, 35.8], [-4.71, -2.21, 35.3], [-7.13, 4.1, 33.49], [-4.35, -2.16, 32.99], [-6.07, 3.73, 32.99], [-6.15, -3.72, 32.49], [-8.61, 2.53, 30.67], [-5.82, -3.7, 30.18], [-6.94, 5.73, 30.17], [-5.87, 5.38, 29.69], [-5.51, -3.71, 27.88], [-5.58, 5.22, 27.37], [-8.4, 4.31, 27.37], [-7.33, 4.04, 26.82], [-8.75, -2.79, 44.52], [-9.82, -0.77, 44.13], [-7.61, -3.1, 44.21], [-11.59, -2.24, 43.87], [-10.25, -4.31, 41.78], [-11.43, -2.29, 41.45], [-8.58, -1.11, 41.37], [-7.47, -1.45, 40.96], [-11.09, -2.32, 39.11], [-7.18, -1.51, 38.62], [-10.03, -2.69, 38.62], [-8.97, -3.07, 38.12], [-7.4, -5.0, 36.3], [-8.61, -3.01, 35.8], [-10.9, -0.66, 35.8], [-9.84, -1.03, 35.3], [-8.27, -2.97, 33.49], [-9.48, -0.98, 32.99], [-7.21, -3.34, 32.99], [-11.27, -2.54, 32.49], [-9.75, -4.62, 30.66], [-10.9, -2.55, 30.21], [-8.03, -1.36, 30.2], [-6.94, -1.67, 29.73], [-10.77, -2.69, 27.87], [-6.74, -1.74, 27.33], [-9.62, -3.0, 27.49], [-8.49, -3.28, 27.13], [-8.18, 0.74, 44.52], [-9.25, 2.77, 44.13], [-7.04, 0.43, 44.21], [-11.02, 1.3, 43.87], [-9.68, -0.77, 41.78], [-10.86, 1.24, 41.45], [-8.01, 2.42, 41.37], [-6.9, 2.08, 40.96], [-10.52, 1.22, 39.11], [-6.61, 2.03, 38.62], [-9.46, 0.84, 38.62], [-8.4, 0.47, 38.12], [-6.83, -1.47, 36.3], [-8.04, 0.52, 35.8], [-10.33, 2.88, 35.8], [-9.27, 2.5, 35.3], [-7.7, 0.57, 33.49], [-8.91, 2.55, 32.99], [-6.64, 0.2, 32.99], [-10.7, 1.0, 32.49], [-9.13, -1.05, 30.65], [-10.36, 0.99, 30.22], [-7.53, 2.18, 30.21], [-6.44, 1.85, 29.73], [-10.22, 0.86, 27.91], [-6.39, 1.86, 27.36], [-9.08, 0.52, 27.57], [-7.95, 0.22, 27.26], [-9.32, -6.33, 44.52], [-10.39, -4.3, 44.13], [-12.17, 1.61, 44.21], [-12.16, -5.77, 43.87], [-14.8, 0.41, 41.78], [-12.0, -5.83, 41.45], [-9.15, -4.65, 41.37], [-8.04, -4.99, 40.96], [-11.66, -5.86, 39.11], [-7.75, -5.05, 38.62], [-10.6, -6.23, 38.62], [-13.53, 1.65, 38.12], [-11.96, -0.29, 36.3], [-13.17, 1.7, 35.8], [-11.47, -4.19, 35.8], [-10.41, -4.57, 35.3], [-12.82, 1.74, 33.49], [-10.05, -4.52, 32.99], [-11.76, 1.37, 32.99], [-11.84, -6.07, 32.49], [-14.38, 0.11, 30.63], [-11.51, -6.11, 30.12], [-8.66, -4.93, 30.19], [-11.56, 3.0, 29.72], [-11.06, -6.26, 27.67], [-11.31, 3.0, 27.43], [-10.03, -6.51, 27.06], [-12.96, 1.49, 26.45], [-13.87, -1.62, 44.52], [-14.95, 0.41, 44.13], [-12.74, -1.92, 44.21], [-4.75, 7.19, 43.87], [-3.41, 5.12, 41.78], [-4.59, 7.14, 41.45], [-13.7, 0.06, 41.37], [-12.6, -0.28, 40.96], [-4.26, 7.11, 39.11], [-12.3, -0.33, 38.62], [-15.16, -1.51, 38.62], [-14.1, -1.89, 38.12], [-12.53, -3.82, 36.3], [-13.74, -1.84, 35.8], [-12.04, -7.73, 35.8], [-14.96, 0.15, 35.3], [-13.39, -1.79, 33.49], [-14.6, 0.2, 32.99], [-12.33, -2.16, 32.99], [-4.44, 6.89, 32.49], [-2.97, 4.86, 30.62], [-4.15, 6.87, 30.19], [-13.25, -0.2, 30.25], [-12.14, -0.51, 29.86], [-4.25, 6.92, 27.35], [-11.97, -0.55, 27.55], [-15.0, -1.62, 27.45], [-13.84, -1.9, 27.61]], "largest_force_eV_per_A": 0.065}, "notes_on_the_results": {"warnings": ["The joined cell has rearranged, moving an atom of Br in LaBr₃ by 1.3 Å and an atom of N in CdCN₂ by 1.5 Å, and another search could end elsewhere."]}, "run_times": ["structure search with the learned potential PET-MAD and D3 (276 atoms): 1,193 s on 16 vCPUs (AMD EPYC).", "r²SCAN+rVV10 potentials and edges of a bulk crystal in our DFT code, 2 runs (4 to 8 atoms): 4 to 8 s each on 16 vCPUs (AMD EPYC).", "HSE06 band edges of a bulk crystal in our DFT code, 2 runs (4 to 8 atoms): 6 to 10 s each on 16 vCPUs (AMD EPYC).", "r²SCAN+rVV10 relaxation of a slab in our DFT code, 3 runs (80 to 276 atoms): 162 to 933 s each on 16 vCPUs (AMD EPYC, Intel Xeon).", "r²SCAN+rVV10 single point of a slab in our DFT code (276 atoms): 311 s on 60 vCPUs (AMD EPYC).", "r²SCAN+rVV10 single point of a slab in our DFT code, 2 runs (80 to 196 atoms): 60 to 250 s each on 16 vCPUs (AMD EPYC)."]}